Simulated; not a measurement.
{"formula": "RaAl2Cl8", "space_group": "P2/c", "property": "Bader charges", "method": {"name": "r²SCAN+rVV10, with Bader's analysis of the density", "program": "our DFT code", "known_error": "In our tests on over 100 crystals, our DFT code's and VASP's mean charges of an element differed by 0.01 e in the median, and by about 0.3 e at most, in perchlorates, where our DFT code's match a calculation with all the electrons."}, "notes": ["A Bader charge is not an oxidation state: in a salt it's usually smaller, and in an alloy it also counts how the atoms share the space.", "Our own script averages the atoms' charges, and gives any maximum of the density on a bond between two like atoms of a non-metal or metalloid to those atoms.", "The values leave out spin–orbit coupling.", "The remaining notes are on the crystal's structure and ground state.", "Nearly all the compounds of Ra from which the hull is built are copies of like elements' compounds, so a missing competing phase is likelier than usual.", "The gap of a halide in r²SCAN+rVV10 is typically 25 to 35% too narrow, by our tests."], "caution": "The crystal's structure or ground state is in some doubt; see the notes after the results.", "values": {"mean_charges_e": {"Ra": 1.68, "Al": 2.46, "Cl": -0.83}, "mean_basin_volumes_Å3": {"Ra": 31.2, "Al": 4.5, "Cl": 34.6}}, "structure": {"cell": {"a": 8.011, "b": 6.995, "c": 12.293, "beta": 104.15}, "sites": [["Ra", "2e", 0, 0.1463, 0.25], ["Al", "4g", 0.2279, 0.2892, 0.954], ["Cl", "4g", 0.0458, 0.2318, 0.5981], ["Cl", "4g", 0.282, 0.4277, 0.4059], ["Cl", "4g", 0.3054, 0.2639, 0.1328], ["Cl", "4g", 0.3516, 0.0838, 0.8712]], "relaxed_in": "r²SCAN+rVV10", "starting_structure": "a guess, made by putting other elements into another crystal's structure, with its cell estimated from like compounds, by learned potentials and a fit to DFT's volumes"}, "ground_state": {"method": "r²SCAN+rVV10", "program": "our DFT code", "energy_above_hull_meV_per_atom": 0, "magnetic_order": "none"}, "notes_on_the_results": {"notes": ["The basins leave out 5% of the cell, where the density is under 0.001 electrons per bohr³.", "The remaining notes are on the crystal's structure and ground state.", "The crystal's relaxation moved far from the starting structure."]}, "run_times": {"this_property": ["Our DFT code, r²SCAN+rVV10 single point with Bader charges (22 atoms, 60 k-points): 15 s on 16 vCPUs (AMD EPYC)."]}}